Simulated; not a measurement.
{"film": "amorphous In–Ga–Zn oxide (In:Ga:Zn = 1:3:6)", "defect": "one added Cl", "series": "Added Cl atoms in amorphous In–Ga–Zn oxide (In:Ga:Zn = 1:3:6), from site to site", "method": "Plane-wave PAW DFT in our DFT code, at the one k-point (¼, ¼, ¼) and at the film's own fixed lattice. r²SCAN found the structures, with the middle of a smooth cutoff at 330 eV in the searches and then at 540 eV. HSE06, DD-PBE0 and HISS are single points at those structures, at 510 eV. DD-PBE0 has 1/ε∞ = 0.288 of exact exchange, by the film's calculated ε∞, and HISS is a double range-separated hybrid. An even number of electrons was relaxed without spin, and then tested for a lower magnetic state in r²SCAN, but not in the hybrids. \"HSE06, relaxed\" is no single point, but has each structure converged again in HSE06. At each charge DFT relaxed starting structures about the site. Where a first round of those gave a form of the wanted sort, with an even number of electrons, a learned potential proposed more. The lowest form of that sort was taken, which needn't be the lowest in the cell. Where hops were searched, it then settled, step by step, into any lower minimum that it reaches with its charge kept, either over less than 0.2 eV or, if that minimum is no hop away, by a way no higher than its lowest hop. The film wasn't annealed about it. Only the ion Cl⁻ was searched, between the film's atoms or in the place of an O that it pushes out. The first starts lay within about 3.5 Å of the chosen O, and were followed wherever they relaxed to. A hop moves the defect by over 1.5 Å, or changes which anions are bonded to each other. It keeps its charge all the way, and in r²SCAN has a barrier back of at least 0.15 eV. Ways on which the charge leaves for a band weren't aimed at, and don't count. A move of under 2.5 Å counts only if the ion both loses a metal and gains one. Changing places with an O was hardly searched. A hop may only cross the void that it's in, and leaving that can take several times as much, so the lowest doesn't show how mobile it is. A hop's barrier is r²SCAN's highest saddle over the start, with no zero-point energy or correction for images. Where it has several, those within 0.1 eV of that one were tested too, and some lower ones, as where its prefactor is large. Its rate adds the waiting time over any of them that lengthens the wait by a quarter or more in some method. An untested one may still be the slowest. A rate is along that one way, and counts no time in any minimum but the start. A hop's end may fall further. A single hop may be undone, so these aren't the activation energies of diffusion. Climbing-image nudged elastic bands (NEBs) ran towards the likeliest neighbouring minima. A saddle was sought at each hump, and any that converged was relaxed down both sides, until saddles, or NEBs with no hump, joined the two ends, or a few rounds had run. The lowest hops found are given, with each sort of end in turn. Rates are from harmonic transition-state theory with quantum modes and no thermal expansion, times Skodje and Truhlar's tunnelling factor for a parabolic barrier. A prefactor is one saddle's rate divided by exp(−barrier/kT), so it includes the zero-point energy, which the barrier leaves out. Every method's rate has r²SCAN's prefactor, in which any other mode within 15 cm⁻¹ of zero counts as 15. The modes are the whole cell's, at the lower cutoff. Structures and charges are r²SCAN's. A way that was still unjoined after a few rounds of NEBs was dropped, unless those put it under every joined hop, in which case more were run. In, Ga and Zn count as bonded to O, F or N within 2.65, 2.35 and 2.5 Å, and to Cl within 0.35 more. Two anions are bonded within 2.1 Å, or 2.3 with Cl. A metal's count of O leaves out an added O₂. Its bond to O is broken or made if it passes that length by 0.15 Å on both sides.", "film's_making": "The film is modelled by 8 cubic, periodic and stoichiometric cells of 154 atoms, with no surface and no hydrogen of their own. A learned potential cooled each from a melt, at 10 K/ps from 1,900 to 700 K, at no pressure. r²SCAN relaxed the cells to zero pressure, though a cube keeps a shear stress of about 1 GPa, and aged them: it put a vacancy (neutral, and +2) or a proton at each O, or a hydride beside each metal atom, relaxed, undid that and relaxed again, and kept any form that was over 0.04 eV lower with no O–O or metal–metal bond. A wider search can still find lower ones. A sputtered or ALD film isn't made so, and its structure may differ.", "known_errors": "At 14 sites of seven such defects in two compositions, r²SCAN's search was repeated with about twice the starts and paths. Two, of F and Cl in an O's place, found lower starts and hadn't ended. Of the others' 14 lowest barriers, eight stayed within 0.05 eV, and six fell, by 3 to 23%, so a lower hop is often missed. Converged again in cells four times as large, in r²SCAN at the lower cutoff, 13 barriers moved by 0.06 eV (root mean square; 4% of their mean), and one of them by about 20%. Another, which moves 26 atoms, didn't converge there. At the same structures, 94 r²SCAN barriers, none of them O₂'s, differed in VASP by 0.05 eV (root mean square; 4% of their mean), and the oxide ion's by 9%. Against the RPA at the same structures, 131 barriers of F, Cl, N₂ and the oxide ion differed by 8% in r²SCAN, 4% in HSE06, 5% in DD-PBE0 and 14% in HISS (root mean squares, over their mean of 1.3 eV). These defects' prefactors weren't tested, and nor was the harmonic approximation.", "lab_check": "We know of no measured barrier or rate that is surely this defect's, so these values are unchecked.", "cell": {"atoms": "In7 Ga21 Zn42 O84", "side_Å": 12.38, "film's_density_g/cm³": 5.44}, "site": "cell 2, site 80, an O that was chosen at random, apart from its cell's others", "charges": [{"charge": "−1", "start": {"it_is": "a chloride ion", "its_anions": [{"atom": "Cl", "its_metals_(and_how_many_O_each_has)": "Zn at 2.28 Å (3 O), Zn at 2.34 Å (4 O)", "Bader_charge_e": -0.66}]}, "search": "21 relaxations at neighbouring places, 45 NEBs and 37 saddles, some of which may be the same", "hops": [{"hop": "Cl moves to another place", "its_move_Å": 3.05, "its_metals": {"kept": "Zn2", "lost": "none", "gained": "GaZn2"}, "saddles_on_the_way": 3, "at_the_highest": "a rearrangement on the way", "film's_change": {"furthest_move": "O by 3.08 Å", "move_over_0.5_Å": "5 O, 1 Cl, 1 In and 4 Zn", "bonds_broken": "1 In–O and 10 Zn–O", "bonds_made": "1 In–O and 9 Zn–O"}, "saddle": {"its_unstable_mode_moves_most": "O", "its_anions": [{"atom": "Cl", "its_metals_(and_how_many_O_each_has)": "Zn at 2.28 Å (4 O), Zn at 2.29 Å (3 O), Zn at 2.68 Å (3 O), Zn at 2.80 Å (4 O)", "Bader_charge_e": -0.64}], "moving_O's_metals": "Zn at 1.84 Å (3 O), Zn at 1.88 Å (4 O), In at 2.05 Å (5 O)", "atoms_within_3.5_Å_of_the_moving_O_xyz": "O 0.00 0.00 0.00; Zn 0.58 -1.72 -0.30; Zn 1.35 1.27 0.33; In -2.01 0.38 0.15; O 2.53 0.37 -1.04; Zn 0.05 -0.42 -2.73; O -2.19 -1.84 0.31; O -0.33 -2.17 -1.95; O -1.70 2.43 -0.41; O -1.97 0.69 2.18; O 0.35 1.51 -2.77; Zn -0.65 -0.37 3.14; O 0.87 2.95 1.13; O 1.21 -3.10 0.80", "imaginary_wavenumber_cm⁻¹": 74}, "end": {"it_is": "a chloride ion", "its_anions": [{"atom": "Cl", "its_metals_(and_how_many_O_each_has)": "Zn at 2.33 Å (3 O), Zn at 2.41 Å (5 O), Ga at 2.64 Å (4 O), Zn at 2.64 Å (4 O), Zn at 2.76 Å (4 O)", "Bader_charge_e": -0.69}]}, "end_over_the_start_eV": {"r²SCAN": 1.0, "HSE06": 0.99, "DD-PBE0": 0.99, "HISS": 0.99, "HSE06, relaxed": 0.95}, "barrier_eV": {"r²SCAN": 1.61, "HSE06": 1.6, "DD-PBE0": 1.59, "HISS": 1.51, "HSE06, relaxed": 1.59}, "barrier's_range_across_methods": {"eV": 0.1, "percent_of_their_mean": 6}, "zero-point_change_eV": 0.04, "rates": {"100 °C": {"prefactor_THz": 2.1, "log10_of_the_rate_per_second": {"r²SCAN": -9.4, "HSE06": -9.3, "DD-PBE0": -9.1, "HISS": -8.0, "HSE06, relaxed": -9.2}, "range_in_decades": 1.4}, "250 °C": {"prefactor_THz": 3.0, "log10_of_the_rate_per_second": {"r²SCAN": -3.0, "HSE06": -2.9, "DD-PBE0": -2.8, "HISS": -2.0, "HSE06, relaxed": -2.9}, "range_in_decades": 1.0}, "400 °C": {"prefactor_THz": 3.5, "log10_of_the_rate_per_second": {"r²SCAN": 0.5, "HSE06": 0.6, "DD-PBE0": 0.6, "HISS": 1.3, "HSE06, relaxed": 0.6}, "range_in_decades": 0.8}}}]}], "note_on_the_runs": "A run of rough relaxations has up to four, with the time of all and the steps of the longest.", "run_times": ["rough r²SCAN relaxations of a search, in our DFT code, 6 runs (155 atoms): 275 to 801 s each on 4 vCPUs (AMD EPYC, AMD EPYC 9755, Intel Xeon).", "rough r²SCAN bands, with their saddles and descents, in our DFT code, 45 runs (155 atoms): 220 to 6,477 s each on 4 vCPUs (AMD EPYC, AMD EPYC 9755, Intel Xeon).", "r²SCAN saddle search and single point, in our DFT code (155 atoms): 766 s on 8 vCPUs (Intel Xeon).", "single points in HSE06, DD-PBE0, HISS, with the search for lower states, in our DFT code, 3 runs (155 atoms): 36 to 51 s each on one H100.", "HSE06 saddle search and single point, in our DFT code (155 atoms): 30 s on one H100.", "r²SCAN relaxation and single point, in our DFT code, 2 runs (155 atoms): 204 to 296 s each on 8 vCPUs (AMD EPYC 9755, Intel Xeon).", "HSE06 relaxation and single point, in our DFT code, 2 runs (155 atoms): 21 to 22 s each on one H100.", "the whole cell's rough r²SCAN force constants, by finite differences, in our DFT code, 5 runs (155 atoms): 144 to 181 s each on one H100.", "single points in r²SCAN, HSE06, DD-PBE0, HISS, with the search for lower states, in our DFT code, 3 runs (155 atoms): 47 to 52 s each on one H100."]}